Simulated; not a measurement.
{"formula": "Rb4InAsCl12", "space_group": "P4/mmm", "property": "effective masses", "method": {"name": "r²SCAN+rVV10 without spin–orbit coupling or phonons, as the bare bands' conductivity masses, averaged over each edge's carriers at 300 K", "program": "The DFT code and BoltzTraP2 26.3.1"}, "notes": ["A carrier's mass is the harmonic mean over directions.", "The distance to the next band is the least at one k-point, among the states within 0.1 eV of the edge.", "A density-of-states mass gives the effective density of states at 300 K, and can lie under the conductivity mass where a band isn't parabolic.", "Values are capped at 50 mₑ. A heavier mass is only rough, and the interpolation's noise can make it far too light.", "The calculated cell is nearly 4 copies of a smaller one. That folds the bands, so the next band can be the same one, brought from another wavevector."], "caution": "Some of these results are doubtful; see the notes after them.", "structure": {"cell": {"a": 7.097, "c": 9.693}, "sites": [["Rb", "4i", 0, 0.5, 0.2308], ["In", "1a", 0, 0, 0], ["As", "1d", 0.5, 0.5, 0.5], ["Cl", "2g", 0, 0, 0.2633], ["Cl", "2h", 0.5, 0.5, 0.2669], ["Cl", "4j", 0.2498, 0.2498, 0], ["Cl", "4k", 0.2732, 0.2732, 0.5]], "relaxed_in": "r²SCAN+rVV10", "starting_structure": "a guess, made by putting other elements into another crystal's structure, and relaxing or resizing it with learned potentials"}, "values": {"electron_mass_mₑ": 1.1, "electron_masses_by_direction_mₑ": {"in the ab plane": 1.1, "along c": 1.3}, "electron_density_of_states_mass_mₑ": 0.96, "effective_density_of_conduction_states_at_300_K_per_cm3": 2.4e+19, "distance_to_the_next_conduction_band_eV": 3.64, "hole_mass_mₑ": 2.0, "hole_masses_by_direction_mₑ": {"in the ab plane": 1.4, "along c": "over 50"}, "hole_density_of_states_mass_mₑ": 3.2, "effective_density_of_valence_states_at_300_K_per_cm3": 1.5e+20, "distance_to_the_next_valence_band_eV": 0.11}, "ground_state": {"method": "r²SCAN+rVV10", "program": "dft", "energy_above_hull_meV_per_atom": 0, "magnetic_order": "none"}, "notes_on_the_results": {"notes": ["Holes: 1.35 mₑ in the ab plane and over 1400 along c, with a harmonic mean of 2.02. Their density-of-states mass, with all bands and valleys, is 3.24 mₑ. At the edge's own wavevector, the next band lies 0.13 eV lower. Among the states within 0.1 eV of the edge, that vertical distance falls to about 0.11 eV.", "The gap of these bands, 0.74 eV, is well under HSE06's with spin–orbit coupling, 1.58, so their edges may be other states than the real ones, or have other shapes.", "The remaining notes are on the crystal's structure and ground state.", "At its size, the gap in r²SCAN+rVV10 is typically 20 to 40% too narrow, by our tests, and can be under half the real one."], "on_the_method": {"known_error": "These bands' gap is far from HSE06's, which our tests don't cover, and a light band's mass can then be off by a factor of two or more."}}, "run_times": {"this_property": ["r²SCAN+rVV10 single point with band energies, 5 runs (18 atoms, 54 k-points): from 11 s (bands at 18 k-points) to 43 s (bands at 320 k-points) on 16 vCPUs (Intel Xeon), summing to 2.1 min.", "r²SCAN+rVV10 single point with band energies (18 atoms, 54 k-points, bands at 1 k-point): 20 s on 4 vCPUs (Intel Xeon).", "BoltzTraP2, band interpolation and Boltzmann transport (18 atoms, 7 bands, 288 irreducible k-points): 3 s on 4 vCPUs (AMD EPYC).", "Together these used 36 vCPU-minutes."]}}